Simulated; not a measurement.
{"material": "Pnma PdGe(011) on Immm Sr₂PdO₃(001)", "family": "metals on semiconductors and insulators", "design": {"substrate": "Sr2PdO3", "film": "PdGe", "fit": 1}, "method": "One abrupt interface between two stoichiometric slabs in vacuum, at 0 K, with the film strained to the substrate. Indices are on the axes of each space group's standard setting. Each crystal was relaxed beforehand in r²SCAN+rVV10 in VASP. The learned potential PET-MAD ranked its faces and endings, and with D3 chose the arrangement, and but for magnetic metals and some other magnets set the film's thinning and inner displacements and each slab's far face, which DFT holds as they are. r²SCAN+rVV10 in our DFT code (PAW, 480 eV, dipole correction) relaxed up to 6 Å on each side of the interface, and the same atoms of each slab alone, for up to three pairs of endings. The values are those of the pair with the highest work of separation less the cost of its two cuts, which is the potential's less what the bare slabs gain in DFT. Band edges are those of the unstrained bulk crystals in HSE06, plus any spin–orbit shift from r²SCAN in VASP, lined up by the atoms' potentials in each slab's middle, and followed to the interface along any field there.", "check_against_measurements": {"summary": "The barriers were compared with published measurements on 249 pairs, whatever face was measured and with a pair's two barriers related by its measured gap, and were 0.45 eV off for electrons and 0.53 for holes (root mean square), with the largest misses on wide gaps. Their differences between two substrates under one metal beat predicting none, though for electrons only narrowly without the gaps of over 5 eV, but those between two metals on one substrate didn't: they were 0.44 eV off against 0.38, though 70% of those measured at 0.2 eV or more had the right sign. The works were compared with those of 62 pairs, mostly from liquid drops on ceramics or glass and then raised by 28% (the median by which the solid metals' calculated surface energies exceed their liquids' measured surface tensions), and were 0.76 J/m² too high on average, most of all on nitrides, SiC and diamond, and their differences were worse than predicting none (1.04 against 0.54 J/m²). The dipole is unchecked. Where two metals' barriers were calculated to differ by 0.65 eV or more, the measured difference was typically a third of that, so a ranking of metals is the calculation's, and may not hold in real contacts. The 25 electron barriers that were calculated at 0.6 eV or less, with 1.5 eV or more for holes, were 0.5 eV too low on average. About a fifth of the library was added after this comparison: most of its magnets, ordered alloys and semimetals, every crystal of over 24 atoms, and those with Pr, Nd or a noble gas. Eleven electron barriers with those metals, seven of them Cr's, were then 0.77 eV off, or 0.43 without Cr on BN, which was 2.2 eV too low. Three more were stopped unfinished.", "properties": {"electron barrier": {"bar": "missed, with an error in a change of substrate of 0.63 eV, against a bar of 0.40 and 1.31 for predicting no change", "least_change_taken_as_resolved": "0.65 eV"}, "hole barrier": {"bar": "missed, with an error in a change of substrate of 0.80 eV, against a bar of 0.40 and 1.71 for predicting no change", "least_change_taken_as_resolved": "0.8 eV"}}, "failed": {"a barrier's change between two metals on one substrate": "an error of 0.44 eV, against a bar of 0.40 and 0.38 for predicting no change", "work of separation": "an error in a change of 1.04 J/m², against a bar of 0.45 and 0.54 for predicting no change"}}, "known_limit": "Against measurements of liquid metals on crystals with a gap, this method's works of separation did worse than predicting no change. They are those of ideal, clean faces, and can be many times the measured ones, above all on diamond, SiC and nitrides. Our DFT code often warns that a k-mesh, which is shifted off Γ, lacks the crystal's symmetry. For 107 bulk crystals with that warning, the HSE06 gaps were within 0.1 eV of VASP's. Its effect on the slabs is untested.", "warnings": ["Nothing tests how far the two crystals would react in time, or whether this interface could be grown. Other faces, endings or oxygen contents can give very different values."], "caution": "Some of these results are doubtful; see the notes after them.", "substrate": {"formula": "Sr2PdO3", "space_group": "Immm", "lattice_lengths_A": [3.518, 3.992, 12.779], "face": "(001)", "cells_in_the_ending": 1, "outer_planes_before_relaxing": "SrO, PdO at 2.0 Å", "on_the_relaxed_bare_face": "each element's outermost atom lies at a depth of 0.0 Å for O, 0.2 Å for Sr and 2.0 Å for Pd", "hse06_gap_eV": 2.03, "r2scan_rvv10_gap_without_spin_orbit_coupling_eV": 0.57, "spin_orbit_coupling_included": true, "bare_ionisation_energy_eV": 3.9, "bare_electron_affinity_eV": 1.87}, "film": {"formula": "PdGe", "space_group": "Pnma", "lattice_lengths_A": [5.766, 3.518, 6.301], "face": "(011)", "cells_in_the_ending": 1, "outer_planes_before_relaxing": "Ge₂, Pd₂ at 0.8 Å, Pd₂ at 1.2 Å, Ge₂ at 2.0 Å", "on_the_relaxed_bare_face": "each element's outermost atom lies at a depth of 0.0 Å for Ge and 0.9 Å for Pd", "note": "The lattice lengths are the unstrained crystal's, and the bare levels the strained film's.", "bare_work_function_eV": 4.7}, "fit": "2 cells of PdGe(011) on 6 of Sr₂PdO₃(001), with [01-1] along [100], in 84.3 Å² and 208 atoms; the film is strained by +3.9% and −2.5% in the plane and −1.1% along its normal", "values": {"electron_barrier_eV": 0.46, "hole_barrier_eV": 1.57, "work_of_separation_J_per_m2": 1.11, "shortest_distance_across_A": 1.87, "interface_dipole_eV": 2.37}, "standard_errors": {"electron_barrier_eV": 0.2, "hole_barrier_eV": 0.2, "interface_dipole_eV": 0.2}, "definitions": {"electron_barrier_eV": "The substrate's conduction edge less the Fermi level.", "hole_barrier_eV": "The Fermi level less the substrate's valence edge.", "work_of_separation_J_per_m2": "The energy to part the interface into two relaxed slabs, with the film still strained.", "shortest_distance_across_A": "The shortest distance between an atom of the substrate and one of the film.", "interface_dipole_eV": "How far joining raises the film's levels against the substrate's, from where a common vacuum level puts them.", "standard_errors": "Rough allowances for tied endings, a field in a slab, charge in r²SCAN's bands or a semimetal's gap on the k-mesh. They aren't statistical, and leave out the method's own error."}, "search": ["the learned potential PET-MAD, with D3's dispersion, relaxed 32 placings, and has a work of separation of 1.20 J/m² for this one", "Sr₂PdO₃ ends, before relaxing and in one cell of its face, in SrO, PdO at 2.0 Å", "PdGe ends, before relaxing and in one cell of its face, in Ge₂, Pd₂ at 0.8 Å, Pd₂ at 1.2 Å, Ge₂ at 2.0 Å"], "other_endings": [], "bonding": "shortest distance across 1.87 Å (Ge–O, the film's atom first); contacts within 1.17 times their covalent radii and 0.7 Å of both atoms' shortest: Ge–O 4.7 per nm² at 1.87–1.94 Å, Pd–Sr 9.5 per nm² at 3.25–3.45 Å", "structure": {"cell_A": [[7.037, 0.0, 0.0], [0.0, 11.977, 0.0], [0.0, 0.0, 50.4]], "symbols": "O Sr Pd O Sr O O Sr Pd O Sr O O Sr Pd O Sr O O Sr Pd O Sr O O Sr Pd O Sr O O Sr Pd O Sr O O Sr Pd O Sr O O Sr Pd O Sr O O Sr Pd O Sr O O Sr Pd O Sr O O Sr Pd O Sr O O Sr Pd O Sr O O Sr Pd O Sr O O Sr Pd O Sr O O Sr Pd O Sr O O Sr Pd O Sr O O Sr Pd O Sr O O Sr Pd O Sr O O Sr Pd O Sr O O Sr Pd O Sr O O Sr Pd O Sr O O Sr Pd O Sr O O Sr Pd O Sr O O Sr Pd O Sr O Ge Ge Pd Pd Pd Pd Ge Ge Ge Ge Pd Pd Pd Pd Ge Ge Ge Ge Pd Pd Pd Pd Ge Ge Ge Ge Pd Pd Pd Pd Ge Ge Ge Ge Pd Pd Pd Pd Ge Ge Ge Ge Pd Pd Pd Pd Ge Ge Ge Ge Pd Pd Pd Pd Ge Ge Ge Ge Pd Pd Pd Pd Ge Ge", "substrate_atoms": 144, "positions_from_the_learned_potential_A": [[1.76, 2.0, 7.13], [3.52, 11.98, 7.27], [1.76, 1.99, 9.17], [1.75, 3.99, 9.08], [7.03, 3.99, 11.03], [1.76, 1.99, 11.22], [0.0, 3.99, 13.49], [1.76, 2.0, 13.66], [0.0, 3.99, 15.54], [0.0, 2.0, 15.54], [1.76, 2.0, 17.42], [0.0, 3.99, 17.59], [1.76, 2.0, 19.88], [3.52, 0.0, 20.05], [1.76, 2.0, 21.93], [1.76, 3.99, 21.93], [0.0, 3.99, 23.81], [1.76, 2.0, 23.98], [0.03, 0.12, 26.37], [1.8, 1.99, 26.52], [0.04, 0.06, 28.42], [0.3, 2.05, 28.76], [2.03, 1.82, 30.48], [3.48, 11.62, 30.59], [1.76, 5.99, 7.13], [3.52, 3.99, 7.27], [1.76, 5.99, 9.17], [1.75, 7.98, 9.08], [7.03, 7.98, 11.03], [1.76, 5.99, 11.22], [0.0, 7.98, 13.49], [1.76, 5.99, 13.66], [0.0, 7.98, 15.54], [0.0, 5.99, 15.54], [1.76, 5.99, 17.42], [0.0, 7.98, 17.59], [1.76, 5.99, 19.88], [3.52, 3.99, 20.05], [1.76, 5.99, 21.93], [1.76, 7.98, 21.93], [0.0, 7.98, 23.81], [1.76, 5.99, 23.98], [0.05, 3.88, 26.37], [1.71, 5.98, 26.4], [0.07, 4.03, 28.42], [6.9, 6.0, 28.17], [1.74, 6.23, 30.14], [3.55, 4.04, 30.61], [1.76, 9.98, 7.13], [3.52, 7.98, 7.27], [1.76, 9.98, 9.17], [1.75, 11.98, 9.08], [7.03, 11.98, 11.03], [1.76, 9.98, 11.22], [0.0, 11.98, 13.49], [1.76, 9.98, 13.66], [0.0, 11.98, 15.54], [0.0, 9.98, 15.54], [1.76, 9.98, 17.42], [0.0, 11.98, 17.59], [1.76, 9.98, 19.88], [3.52, 7.98, 20.05], [1.76, 9.98, 21.93], [1.76, 11.98, 21.93], [0.0, 11.98, 23.81], [1.76, 9.98, 23.98], [7.02, 8.02, 26.18], [1.69, 10.0, 26.39], [7.02, 8.0, 28.2], [6.9, 10.03, 28.28], [1.69, 9.78, 30.04], [3.48, 8.01, 30.21], [5.28, 2.0, 7.13], [7.03, 11.98, 7.27], [5.28, 1.99, 9.17], [5.27, 3.99, 9.08], [3.52, 3.99, 11.03], [5.28, 1.99, 11.22], [3.52, 3.99, 13.49], [5.28, 2.0, 13.66], [3.52, 3.99, 15.54], [3.52, 2.0, 15.54], [5.28, 2.0, 17.42], [3.52, 3.99, 17.59], [5.28, 2.0, 19.88], [7.04, 0.0, 20.05], [5.28, 2.0, 21.93], [5.28, 3.99, 21.93], [3.52, 3.99, 23.81], [5.28, 2.0, 23.98], [3.57, 0.11, 26.37], [5.32, 2.0, 26.51], [3.59, 11.94, 28.42], [3.82, 1.95, 28.75], [5.55, 2.18, 30.47], [0.03, 11.93, 30.61], [5.28, 5.99, 7.13], [7.03, 3.99, 7.27], [5.28, 5.99, 9.17], [5.27, 7.98, 9.08], [3.52, 7.98, 11.03], [5.28, 5.99, 11.22], [3.52, 7.98, 13.49], [5.28, 5.99, 13.66], [3.52, 7.98, 15.54], [3.52, 5.99, 15.54], [5.28, 5.99, 17.42], [3.52, 7.98, 17.59], [5.28, 5.99, 19.88], [7.04, 3.99, 20.05], [5.28, 5.99, 21.93], [5.28, 7.98, 21.93], [3.52, 7.98, 23.81], [5.28, 5.99, 23.98], [3.55, 3.88, 26.37], [5.21, 5.96, 26.39], [3.56, 3.93, 28.42], [3.37, 5.94, 28.28], [5.21, 6.19, 30.04], [6.99, 4.35, 30.59], [5.28, 9.98, 7.13], [7.03, 7.98, 7.27], [5.28, 9.98, 9.17], [5.27, 11.98, 9.08], [3.52, 11.98, 11.03], [5.28, 9.98, 11.22], [3.52, 11.98, 13.49], [5.28, 9.98, 13.66], [3.52, 11.98, 15.54], [3.52, 9.98, 15.54], [5.28, 9.98, 17.42], [3.52, 11.98, 17.59], [5.28, 9.98, 19.88], [7.04, 7.98, 20.05], [5.28, 9.98, 21.93], [5.28, 11.98, 21.93], [3.52, 11.98, 23.81], [5.28, 9.98, 23.98], [3.5, 7.95, 26.18], [5.23, 9.99, 26.4], [3.51, 7.96, 28.2], [3.38, 9.97, 28.17], [5.26, 9.74, 30.14], [7.0, 7.96, 30.21], [5.74, 8.44, 43.27], [2.22, 7.53, 43.27], [0.83, 9.44, 42.43], [4.34, 0.54, 42.42], [3.65, 9.38, 42.16], [0.13, 6.6, 42.16], [5.73, 10.62, 41.55], [2.21, 11.34, 41.54], [0.23, 8.34, 40.32], [3.76, 7.63, 40.32], [2.33, 9.54, 39.54], [5.84, 0.44, 39.55], [5.21, 9.49, 39.25], [1.7, 6.49, 39.25], [0.26, 10.6, 38.41], [3.77, 11.37, 38.41], [1.92, 8.36, 37.33], [5.44, 7.61, 37.34], [4.0, 9.45, 36.45], [0.49, 0.45, 36.55], [6.89, 9.41, 36.15], [3.38, 6.56, 36.15], [1.94, 10.58, 35.44], [5.45, 11.29, 35.48], [3.46, 8.31, 34.1], [6.98, 7.67, 34.1], [5.52, 9.67, 33.45], [1.99, 0.49, 33.67], [1.38, 9.58, 33.24], [4.89, 6.4, 33.24], [3.45, 10.93, 32.39], [7.0, 11.53, 32.44], [5.74, 2.45, 43.27], [2.22, 1.54, 43.27], [0.83, 3.45, 42.43], [4.34, 6.52, 42.42], [3.65, 3.39, 42.16], [0.13, 0.61, 42.16], [5.73, 4.63, 41.55], [2.21, 5.35, 41.54], [0.23, 2.35, 40.32], [3.76, 1.64, 40.32], [2.33, 3.55, 39.54], [5.84, 6.43, 39.55], [5.21, 3.5, 39.25], [1.7, 0.5, 39.25], [0.26, 4.61, 38.41], [3.77, 5.38, 38.41], [1.91, 2.37, 37.36], [5.43, 1.63, 37.37], [4.01, 3.54, 36.55], [0.49, 6.52, 36.45], [6.89, 3.49, 36.23], [3.37, 0.51, 36.23], [1.93, 4.69, 35.48], [5.46, 5.4, 35.44], [3.44, 2.37, 34.39], [6.97, 1.63, 34.39], [5.51, 3.51, 33.68], [2.0, 6.31, 33.46], [1.38, 3.4, 33.44], [4.9, 0.6, 33.45], [3.49, 4.45, 32.44], [6.96, 5.05, 32.39]], "relaxed_positions_A": [[1.76, 2.0, 7.13], [3.52, 11.98, 7.27], [1.76, 1.99, 9.17], [1.75, 3.99, 9.08], [7.03, 3.99, 11.03], [1.76, 1.99, 11.22], [0.0, 3.99, 13.49], [1.76, 2.0, 13.66], [0.0, 3.99, 15.54], [0.0, 2.0, 15.54], [1.76, 2.0, 17.42], [0.0, 3.99, 17.59], [1.76, 2.0, 19.88], [3.52, 0.0, 20.05], [1.76, 2.0, 21.93], [1.76, 3.99, 21.93], [0.0, 3.99, 23.81], [1.76, 2.0, 23.98], [0.03, 0.11, 26.34], [1.79, 2.0, 26.53], [0.03, 0.06, 28.42], [0.31, 2.05, 28.76], [2.02, 1.83, 30.49], [3.45, 11.6, 30.58], [1.76, 5.99, 7.13], [3.52, 3.99, 7.27], [1.76, 5.99, 9.17], [1.75, 7.98, 9.08], [7.03, 7.98, 11.03], [1.76, 5.99, 11.22], [0.0, 7.98, 13.49], [1.76, 5.99, 13.66], [0.0, 7.98, 15.54], [0.0, 5.99, 15.54], [1.76, 5.99, 17.42], [0.0, 7.98, 17.59], [1.76, 5.99, 19.88], [3.52, 3.99, 20.05], [1.76, 5.99, 21.93], [1.76, 7.98, 21.93], [0.0, 7.98, 23.81], [1.76, 5.99, 23.98], [0.03, 3.88, 26.34], [1.71, 5.97, 26.41], [0.05, 4.03, 28.41], [6.93, 6.01, 28.17], [1.74, 6.22, 30.13], [3.54, 4.04, 30.63], [1.76, 9.98, 7.13], [3.52, 7.98, 7.27], [1.76, 9.98, 9.17], [1.75, 11.98, 9.08], [7.03, 11.98, 11.03], [1.76, 9.98, 11.22], [0.0, 11.98, 13.49], [1.76, 9.98, 13.66], [0.0, 11.98, 15.54], [0.0, 9.98, 15.54], [1.76, 9.98, 17.42], [0.0, 11.98, 17.59], [1.76, 9.98, 19.88], [3.52, 7.98, 20.05], [1.76, 9.98, 21.93], [1.76, 11.98, 21.93], [0.0, 11.98, 23.81], [1.76, 9.98, 23.98], [7.02, 8.02, 26.17], [1.7, 10.01, 26.41], [7.01, 8.0, 28.19], [6.92, 10.02, 28.27], [1.69, 9.77, 30.06], [3.48, 8.01, 30.21], [5.28, 2.0, 7.13], [7.03, 11.98, 7.27], [5.28, 1.99, 9.17], [5.27, 3.99, 9.08], [3.52, 3.99, 11.03], [5.28, 1.99, 11.22], [3.52, 3.99, 13.49], [5.28, 2.0, 13.66], [3.52, 3.99, 15.54], [3.52, 2.0, 15.54], [5.28, 2.0, 17.42], [3.52, 3.99, 17.59], [5.28, 2.0, 19.88], [7.04, 0.0, 20.05], [5.28, 2.0, 21.93], [5.28, 3.99, 21.93], [3.52, 3.99, 23.81], [5.28, 2.0, 23.98], [3.55, 0.11, 26.34], [5.31, 2.0, 26.53], [3.57, 11.95, 28.41], [3.83, 1.95, 28.75], [5.54, 2.17, 30.49], [0.03, 11.93, 30.63], [5.28, 5.99, 7.13], [7.03, 3.99, 7.27], [5.28, 5.99, 9.17], [5.27, 7.98, 9.08], [3.52, 7.98, 11.03], [5.28, 5.99, 11.22], [3.52, 7.98, 13.49], [5.28, 5.99, 13.66], [3.52, 7.98, 15.54], [3.52, 5.99, 15.54], [5.28, 5.99, 17.42], [3.52, 7.98, 17.59], [5.28, 5.99, 19.88], [7.04, 3.99, 20.05], [5.28, 5.99, 21.93], [5.28, 7.98, 21.93], [3.52, 7.98, 23.81], [5.28, 5.99, 23.98], [3.54, 3.88, 26.34], [5.21, 5.96, 26.41], [3.55, 3.93, 28.42], [3.4, 5.95, 28.27], [5.21, 6.2, 30.06], [6.97, 4.37, 30.58], [5.28, 9.98, 7.13], [7.03, 7.98, 7.27], [5.28, 9.98, 9.17], [5.27, 11.98, 9.08], [3.52, 11.98, 11.03], [5.28, 9.98, 11.22], [3.52, 11.98, 13.49], [5.28, 9.98, 13.66], [3.52, 11.98, 15.54], [3.52, 9.98, 15.54], [5.28, 9.98, 17.42], [3.52, 11.98, 17.59], [5.28, 9.98, 19.88], [7.04, 7.98, 20.05], [5.28, 9.98, 21.93], [5.28, 11.98, 21.93], [3.52, 11.98, 23.81], [5.28, 9.98, 23.98], [3.5, 7.95, 26.17], [5.23, 10.0, 26.41], [3.49, 7.97, 28.19], [3.41, 9.96, 28.17], [5.26, 9.76, 30.13], [7.0, 7.96, 30.21], [5.73, 8.44, 43.32], [2.22, 7.53, 43.32], [0.82, 9.44, 42.48], [4.34, 0.54, 42.47], [3.64, 9.38, 42.21], [0.13, 6.6, 42.21], [5.73, 10.62, 41.6], [2.21, 11.34, 41.59], [0.23, 8.34, 40.37], [3.75, 7.63, 40.37], [2.32, 9.54, 39.59], [5.84, 0.44, 39.6], [5.21, 9.49, 39.3], [1.69, 6.49, 39.3], [0.26, 10.6, 38.46], [3.77, 11.37, 38.46], [1.94, 8.35, 37.37], [5.46, 7.62, 37.37], [4.0, 9.44, 36.44], [0.49, 0.46, 36.56], [6.9, 9.41, 36.21], [3.38, 6.56, 36.21], [1.94, 10.6, 35.51], [5.45, 11.28, 35.54], [3.49, 8.3, 34.03], [7.0, 7.68, 34.03], [5.55, 9.67, 33.45], [2.02, 0.5, 33.67], [1.38, 9.61, 33.3], [4.9, 6.36, 33.3], [3.45, 10.93, 32.4], [7.01, 11.52, 32.45], [5.73, 2.45, 43.32], [2.22, 1.54, 43.32], [0.82, 3.45, 42.48], [4.34, 6.52, 42.47], [3.64, 3.39, 42.21], [0.13, 0.61, 42.21], [5.73, 4.63, 41.6], [2.21, 5.35, 41.59], [0.23, 2.35, 40.37], [3.75, 1.64, 40.37], [2.32, 3.55, 39.59], [5.84, 6.43, 39.6], [5.21, 3.5, 39.3], [1.69, 0.5, 39.3], [0.26, 4.61, 38.46], [3.77, 5.38, 38.46], [1.93, 2.35, 37.4], [5.45, 1.65, 37.4], [4.01, 3.53, 36.56], [0.48, 6.54, 36.44], [6.9, 3.48, 36.28], [3.38, 0.52, 36.28], [1.94, 4.69, 35.54], [5.46, 5.37, 35.51], [3.46, 2.38, 34.36], [6.98, 1.62, 34.36], [5.54, 3.5, 33.67], [2.03, 6.31, 33.45], [1.37, 3.42, 33.48], [4.89, 0.58, 33.48], [3.49, 4.45, 32.45], [6.97, 5.04, 32.4]], "largest_force_eV_per_A": 0.016}, "notes_on_the_results": {"warnings": ["The Fermi level has reached r²SCAN's own conduction band, whose carriers hold it back, so the barriers are less sure. The edges are read just behind the relaxed atoms."]}, "run_times": ["structure search with the learned potential PET-MAD and D3 (208 atoms): 281 s on 16 vCPUs (Intel Xeon).", "r²SCAN+rVV10 potentials and edges of a bulk crystal in our DFT code (6 atoms): 5 s on 16 vCPUs (AMD EPYC).", "HSE06 band edges of a bulk crystal in our DFT code (6 atoms): 12 s on 16 vCPUs (AMD EPYC).", "r²SCAN+rVV10 relaxation of a slab in our DFT code, 3 runs (64 to 208 atoms): 123 to 1,329 s each on 16 vCPUs (AMD EPYC, Intel Xeon).", "r²SCAN+rVV10 single point of a slab in our DFT code, 2 runs (144 to 208 atoms): 437 to 1,287 s each on 60 vCPUs (Intel Xeon).", "r²SCAN+rVV10 single point of a slab in our DFT code (64 atoms): 142 s on 16 vCPUs (Intel Xeon)."]}